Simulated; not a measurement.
{"formula": "La8As3Se5", "space_group": "R-3m", "property": "Bader charges", "method": {"name": "r²SCAN+rVV10, with Bader's analysis of the density", "program": "our DFT code", "known_error": "In our tests on over 100 crystals, our DFT code's and VASP's mean charges of an element differed by 0.01 e in the median, and by about 0.3 e at most, in perchlorates, where our DFT code's match a calculation with all the electrons."}, "notes": ["A Bader charge is not an oxidation state: in a salt it's usually smaller, and in an alloy it also counts how the atoms share the space.", "Our own script averages the atoms' charges, and gives any maximum of the density on a bond between two like atoms of a non-metal or metalloid to those atoms.", "Electrons between the atoms, as in an electride, count as an atom's unless the density has a maximum there."], "values": {"mean_charges_e": {"La": 1.6, "As": -1.81, "Se": -1.47}, "mean_basin_volumes_Å3": {"La": 23.3, "As": 34.6, "Se": 33.6}}, "structure": {"cell": {"a": 8.643, "c": 21.245}, "sites": [["La", "6c", 0, 0, 0.2471], ["La", "18h", 0.1646, 0.8354, 0.0856], ["As", "9d", 0.5, 0, 0.5], ["Se", "3a", 0, 0, 0], ["Se", "3b", 0, 0, 0.5], ["Se", "9e", 0.5, 0, 0]], "relaxed_in": "r²SCAN+rVV10", "starting_structure": "a guess, made by putting other elements into another crystal's structure, and relaxing or resizing it with learned potentials"}, "ground_state": {"method": "r²SCAN+rVV10", "program": "our DFT code", "energy_above_hull_meV_per_atom": 1, "magnetic_order": "none"}, "run_times": {"this_property": ["Our DFT code, r²SCAN+rVV10 single point with Bader charges (16 atoms, 6×6×6 k-mesh): 23 s on 16 vCPUs (AMD EPYC)."]}}